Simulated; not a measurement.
{"formula": "BaSbF7", "space_group": "P-1", "property": "effective masses", "method": {"name": "r²SCAN without spin–orbit coupling or phonons, as the bare bands' conductivity masses, averaged over each edge's carriers at 300 K", "program": "The DFT code and BoltzTraP2 26.3.1", "known_error": "We have no test on bands as narrow as its holes', whose masses depend strongly on the functional, and whose real carriers often hop as small polarons, while in our tests the electrons' masses of 12 semiconductors were 8% off HSE06's."}, "notes": ["A carrier's mass is the harmonic mean over directions.", "The distance to the next band is the least at one k-point, among the states within 0.1 eV of the edge.", "Values are capped at 50 mₑ. A heavier mass is only rough, and the interpolation's noise can make it far too light.", "Coordinates of k are in the reciprocal axes of the conventional cell.", "The remaining notes are on the crystal's structure and ground state.", "The gap of a halide in r²SCAN is typically 25 to 35% too narrow, by our tests."], "structure": {"cell": {"a": 4.814, "b": 7.635, "c": 7.823, "alpha": 107.24, "beta": 102.82, "gamma": 90.29}, "sites": [["Ba", "2i", 0.1641, 0.3441, 0.2804], ["Sb", "2i", 0.3541, 0.1822, 0.7834], ["F", "2i", 0.0667, 0.0553, 0.8434], ["F", "2i", 0.1143, 0.1814, 0.5569], ["F", "2i", 0.2111, 0.4054, 0.9062], ["F", "2i", 0.2892, 0.5657, 0.6055], ["F", "2i", 0.3516, 0.6897, 0.2654], ["F", "2i", 0.4107, 0.8027, 0.9815], ["F", "2i", 0.4892, 0.9537, 0.6758]], "relaxed_in": "r²SCAN", "starting_structure": "a guess, made by putting other elements into another crystal's structure, and relaxing or resizing it with learned potentials"}, "values": {"electron_mass_mₑ": 0.92, "electron_masses_by_direction_mₑ": {"at 14° from b": 0.82, "at 23° from [1−1−1]": 0.93, "at 22° from [101]": 1.1}, "electron_density_of_states_mass_mₑ": 0.9, "effective_density_of_conduction_states_at_300_K_per_cm3": 2.1e+19, "conduction_bottom_at": "Γ", "distance_to_the_next_conduction_band_eV": 0.73, "hole_mass_mₑ": 3.4, "hole_masses_by_direction_mₑ": {"along a": 1.1, "across that direction": "over 50"}, "hole_density_of_states_mass_mₑ": 11, "effective_density_of_valence_states_at_300_K_per_cm3": 8.6e+20, "valence_top_at": "zone-boundary point k = (0, 0.5, 0)", "distance_to_the_next_valence_band_eV": 0.15}, "ground_state": {"method": "r²SCAN", "program": "dft", "energy_above_hull_meV_per_atom": 0, "magnetic_order": "none"}, "notes_on_the_results": {"notes": ["The valence band comes within 0.02 eV of its top at Γ too.", "Holes, whose edge lies at the zone-boundary point k = (0, 0.5, 0): 1.12 mₑ along a and over 6800 across that direction, with a harmonic mean of 3.37. Their band comes within 0.02 eV of that edge at Γ, where the gap counts as direct. Their density-of-states mass, with all bands and valleys, is 10.6 mₑ. At the edge's own wavevector, the next band lies 0.26 eV lower. Among the states within 0.1 eV of the edge, that vertical distance falls to about 0.15 eV."]}, "run_times": {"this_property": ["r²SCAN single point with band energies, 5 runs (18 atoms, 45 k-points): from 14 s (bands at 106 k-points) to 27 s (bands at 320 k-points) on 16 vCPUs (AMD EPYC), summing to 95 s.", "r²SCAN single point with band energies (18 atoms, 45 k-points, bands at 1 k-point): 17 s on 4 vCPUs (AMD EPYC).", "BoltzTraP2, band interpolation and Boltzmann transport (18 atoms, 5 bands, 633 irreducible k-points): 10 s on 4 vCPUs (Intel Xeon).", "Together these used 27 vCPU-minutes."]}}